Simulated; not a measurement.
{"material": "Fddd Sc₂S₃(001) on P6₃/mmc BN(0001)", "family": "junctions of semiconductors and insulators", "design": {"substrate": "BN", "film": "Sc2S3", "fit": 1}, "method": "One abrupt interface between two stoichiometric slabs in vacuum, at 0 K, with the film strained to the substrate. Indices are on the axes of each space group's standard setting. Each crystal was relaxed beforehand in r²SCAN+rVV10 in VASP. The learned potential PET-MAD ranked its faces and endings, and with D3 chose the arrangement, and but for magnetic metals and some other magnets set the film's thinning and inner displacements and each slab's far face, which DFT holds as they are. r²SCAN+rVV10 in our DFT code (PAW, 480 eV, dipole correction) relaxed up to 6 Å on each side of the interface, and the same atoms of each slab alone, for up to three pairs of endings. The values are those of the pair with the highest work of separation less the cost of its two cuts, which is the potential's less what the bare slabs gain in DFT. Band edges are those of the unstrained bulk crystals in HSE06, plus any spin–orbit shift from r²SCAN in VASP, lined up by the atoms' potentials in each slab's middle, and followed to the interface along any field there.", "check_against_measurements": {"summary": "The valence offsets were compared with published measurements on 103 pairs, whatever face was measured, and the conduction offsets on 40, many of them derived from measured gaps. They were 0.91 and 0.93 eV off (root mean square). Half of the valence offsets were within 0.38 eV, but 19 missed by over 1 eV, and the worst by 3.9 eV. Sorted afterwards, those with a face that is said to be made neutral by a partly filled plane, or with a warning of a field, did no better than predicting no change, and those with a gap of over 6 eV were about 1.2 eV off. The work and the dipole are unchecked. About a fifth of the library was added after this comparison: most of its magnets, ordered alloys and semimetals, every crystal of over 24 atoms, and those with Pr, Nd or a noble gas.", "properties": {"valence offset": {"bar": "missed, with a mean error in a change of 0.92 eV, against a bar of 0.35 and 1.76 for predicting no change", "least_change_taken_as_resolved": "0.95 eV"}, "conduction offset": {"bar": "missed, with a mean error in a change of 0.70 eV, against a bar of 0.35 and 1.42 for predicting no change", "least_change_taken_as_resolved": "0.95 eV"}}}, "known_limit": "Our DFT code often warns that a k-mesh, which is shifted off Γ, lacks the crystal's symmetry. For 107 bulk crystals with that warning, the HSE06 gaps were within 0.1 eV of VASP's. Its effect on the slabs is untested.", "warnings": ["Nothing tests how far the two crystals would react in time, or whether this interface could be grown. Other faces, endings or oxygen contents can give very different values."], "substrate": {"formula": "BN", "space_group": "P6_3/mmc", "lattice_lengths_A": [2.502, 2.502, 6.471], "face": "(0001)", "cells_in_the_ending": 1, "outer_planes_before_relaxing": "BN, BN at 3.2 Å", "on_the_relaxed_bare_face": "each element's outermost atom lies at a depth of 0.0 Å for B and 0.0 Å for N", "hse06_gap_eV": 5.52, "r2scan_rvv10_gap_without_spin_orbit_coupling_eV": 4.72, "spin_orbit_coupling_included": false, "bare_ionisation_energy_eV": 6.58, "bare_electron_affinity_eV": 1.07}, "film": {"formula": "Sc2S3", "space_group": "Fddd", "lattice_lengths_A": [7.385, 10.382, 22.053], "face": "(001)", "cells_in_the_ending": 1, "outer_planes_before_relaxing": "ScS₂, Sc₂S₂ at 1.8 Å", "on_the_relaxed_bare_face": "each element's outermost atom lies at a depth of 0.0 Å for S and 0.2 Å for Sc", "note": "The lattice lengths are the unstrained crystal's, and the bare levels the strained film's.", "hse06_gap_eV": 1.93, "r2scan_rvv10_gap_without_spin_orbit_coupling_eV": 1.31, "spin_orbit_coupling_included": false, "bare_ionisation_energy_eV": 6.11, "bare_electron_affinity_eV": 4.18}, "fit": "2 cells of Sc₂S₃(001) on 15 of BN(0001), with [110] along [5-4-10], in 81.3 Å² and 260 atoms; the film is strained by +4.0% and +2.0% in the plane and −1.2% along its normal", "values": {"valence_offset_eV": 1.06, "conduction_offset_eV": -2.52, "work_of_separation_J_per_m2": 0.3, "shortest_distance_across_A": 3.03, "interface_dipole_eV": 0.59, "alignment": "straddling (type I), with the lower conduction edge in Sc₂S₃ and the higher valence edge in Sc₂S₃"}, "standard_errors": {}, "definitions": {"valence_offset_eV": "The film's valence edge less the substrate's.", "conduction_offset_eV": "The film's conduction edge less the substrate's.", "work_of_separation_J_per_m2": "The energy to part the interface into two relaxed slabs, with the film still strained.", "shortest_distance_across_A": "The shortest distance between an atom of the substrate and one of the film.", "interface_dipole_eV": "How far joining raises the film's levels against the substrate's, from where a common vacuum level puts them."}, "search": ["the learned potential PET-MAD, with D3's dispersion, relaxed 32 placings, and has a work of separation of 0.27 J/m² for this one", "BN ends, before relaxing and in one cell of its face, in BN, BN at 3.2 Å", "Sc₂S₃ ends, before relaxing and in one cell of its face, in ScS₂, Sc₂S₂ at 1.8 Å"], "other_endings": [], "bonding": "shortest distance across 3.03 Å (Sc–N, the film's atom first); contacts within 1.17 times their covalent radii and 0.7 Å of both atoms' shortest: none", "structure": {"cell_A": [[-1.251, 6.501, 0.0], [-12.511, 0.0, 0.0], [0.0, 0.0, 53.76]], "symbols": "B N B N B N B N B N B N B N B N B N B N B N B N B N B N B N B N B N B N B N B N B N B N B N B N B N B N B N B N B N B N B N B N B N B N B N B N B N B N B N B N B N B N B N B N B N B N B N B N B N B N B N B N B N B N B N B N B N B N B N B N B N B N B N B N B N B N B N B N B N B N B N B N B N B N B N B N B N B N B N B N B N B N B N B N B N B N B N B N B N B N Sc S S Sc S S Sc S S Sc Sc S S Sc S S Sc S S Sc Sc S S Sc S S Sc S S Sc Sc S S Sc S S Sc S S Sc Sc S S Sc S S Sc S S Sc Sc S S Sc S S Sc S S Sc Sc S S Sc S S Sc S S Sc Sc S S Sc S S Sc S S Sc", "substrate_atoms": 180, "positions_from_the_learned_potential_A": [[-9.99, 1.44, 7.06], [-8.74, 0.72, 7.06], [-8.77, 0.71, 10.38], [-10.02, 1.44, 10.38], [-10.01, 1.44, 13.75], [-8.76, 0.72, 13.75], [-8.76, 0.72, 16.99], [-10.01, 1.44, 16.99], [-10.01, 1.44, 20.34], [-8.76, 0.72, 20.34], [-8.76, 0.74, 23.6], [-10.02, 1.45, 23.58], [-11.24, 3.61, 7.06], [-9.99, 2.89, 7.06], [-10.02, 2.88, 10.38], [-11.27, 3.6, 10.38], [-11.26, 3.61, 13.75], [-10.01, 2.89, 13.75], [-10.01, 2.89, 16.99], [-11.26, 3.61, 16.99], [-11.26, 3.61, 20.34], [-10.01, 2.89, 20.34], [-10.02, 2.89, 23.61], [-11.27, 3.62, 23.6], [-12.49, 5.78, 7.06], [-11.24, 5.06, 7.06], [-11.27, 5.05, 10.38], [-12.52, 5.77, 10.38], [-12.51, 5.78, 13.75], [-11.26, 5.06, 13.75], [-11.26, 5.06, 16.99], [-12.51, 5.78, 16.99], [-12.51, 5.78, 20.34], [-11.26, 5.06, 20.34], [-11.28, 5.06, 23.62], [-12.53, 5.78, 23.64], [-7.49, 1.44, 7.06], [-6.24, 0.72, 7.06], [-6.27, 0.71, 10.38], [-7.52, 1.44, 10.38], [-7.51, 1.44, 13.75], [-6.26, 0.72, 13.75], [-6.26, 0.72, 16.99], [-7.51, 1.44, 16.99], [-7.51, 1.45, 20.35], [-6.25, 0.73, 20.34], [-6.26, 0.72, 23.65], [-7.51, 1.45, 23.59], [-8.74, 3.61, 7.06], [-7.49, 2.89, 7.06], [-7.52, 2.88, 10.38], [-8.77, 3.6, 10.38], [-8.76, 3.61, 13.75], [-7.51, 2.89, 13.75], [-7.51, 2.89, 16.99], [-8.76, 3.61, 16.99], [-8.76, 3.61, 20.35], [-7.5, 2.89, 20.34], [-7.51, 2.89, 23.63], [-8.76, 3.62, 23.63], [-9.99, 5.78, 7.06], [-8.74, 5.06, 7.06], [-8.77, 5.05, 10.38], [-10.02, 5.77, 10.38], [-10.01, 5.78, 13.75], [-8.76, 5.06, 13.75], [-8.76, 5.06, 16.99], [-10.01, 5.78, 16.99], [-10.01, 5.78, 20.34], [-8.76, 5.06, 20.35], [-8.76, 5.06, 23.61], [-10.02, 5.78, 23.63], [-4.99, 1.44, 7.06], [-3.74, 0.72, 7.06], [-3.76, 0.71, 10.38], [-5.01, 1.44, 10.38], [-5.0, 1.44, 13.75], [-3.75, 0.72, 13.75], [-3.75, 0.72, 16.99], [-5.0, 1.44, 16.99], [-5.0, 1.45, 20.35], [-3.75, 0.73, 20.35], [-3.76, 0.72, 23.76], [-5.01, 1.44, 23.71], [-6.24, 3.61, 7.06], [-4.99, 2.89, 7.06], [-5.01, 2.88, 10.38], [-6.27, 3.6, 10.38], [-6.26, 3.61, 13.75], [-5.0, 2.89, 13.75], [-5.0, 2.89, 16.99], [-6.26, 3.61, 16.99], [-6.25, 3.62, 20.35], [-5.0, 2.89, 20.35], [-5.01, 2.89, 23.72], [-6.26, 3.61, 23.66], [-7.49, 5.78, 7.06], [-6.24, 5.06, 7.06], [-6.27, 5.05, 10.38], [-7.52, 5.77, 10.38], [-7.51, 5.78, 13.75], [-6.26, 5.06, 13.75], [-6.26, 5.06, 16.99], [-7.51, 5.78, 16.99], [-7.5, 5.78, 20.35], [-6.26, 5.06, 20.35], [-6.26, 5.06, 23.64], [-7.51, 5.78, 23.6], [-2.49, 1.44, 7.06], [-1.23, 0.72, 7.06], [-1.26, 0.71, 10.38], [-2.51, 1.44, 10.38], [-2.5, 1.44, 13.75], [-1.25, 0.72, 13.75], [-1.25, 0.72, 16.99], [-2.5, 1.44, 16.99], [-2.5, 1.45, 20.36], [-1.25, 0.73, 20.35], [-1.25, 0.72, 23.77], [-2.51, 1.45, 23.92], [-3.74, 3.61, 7.06], [-2.49, 2.89, 7.06], [-2.51, 2.88, 10.38], [-3.76, 3.6, 10.38], [-3.75, 3.61, 13.75], [-2.5, 2.89, 13.75], [-2.5, 2.89, 16.99], [-3.75, 3.61, 16.99], [-3.75, 3.62, 20.35], [-2.5, 2.89, 20.35], [-2.5, 2.9, 23.76], [-3.76, 3.62, 23.73], [-4.99, 5.78, 7.06], [-3.74, 5.06, 7.06], [-3.76, 5.05, 10.38], [-5.01, 5.77, 10.38], [-5.0, 5.78, 13.75], [-3.75, 5.06, 13.75], [-3.75, 5.06, 16.99], [-5.0, 5.78, 16.99], [-5.0, 5.78, 20.35], [-3.75, 5.06, 20.35], [-3.76, 5.06, 23.7], [-5.01, 5.78, 23.63], [-12.49, 1.44, 7.06], [-11.24, 0.72, 7.06], [-11.27, 0.71, 10.38], [-12.52, 1.44, 10.38], [-12.51, 1.44, 13.75], [-11.26, 0.72, 13.75], [-11.26, 0.72, 16.99], [-12.51, 1.44, 16.99], [-12.51, 1.45, 20.34], [-11.26, 0.72, 20.34], [-11.26, 0.73, 23.64], [-12.52, 1.45, 23.69], [-1.23, 3.61, 7.06], [-12.49, 2.89, 7.06], [-12.52, 2.88, 10.38], [-1.26, 3.6, 10.38], [-1.25, 3.61, 13.75], [-12.51, 2.89, 13.75], [-12.51, 2.89, 16.99], [-1.25, 3.61, 16.99], [-1.25, 3.62, 20.35], [-12.51, 2.89, 20.34], [-12.52, 2.89, 23.64], [-1.26, 3.61, 23.61], [-2.49, 5.78, 7.06], [-1.23, 5.06, 7.06], [-1.26, 5.05, 10.38], [-2.51, 5.77, 10.38], [-2.5, 5.78, 13.75], [-1.25, 5.06, 13.75], [-1.25, 5.06, 16.99], [-2.5, 5.78, 16.99], [-2.5, 5.78, 20.35], [-1.25, 5.06, 20.34], [-1.26, 5.06, 23.66], [-2.51, 5.78, 23.71], [-12.11, 3.14, 46.44], [-11.09, 5.36, 46.7], [-0.62, 0.91, 46.7], [-12.73, 6.39, 45.02], [-1.29, 3.9, 44.87], [-10.41, 2.37, 44.87], [-9.29, 4.76, 44.96], [-0.58, 0.76, 43.17], [-11.11, 5.52, 43.17], [-12.1, 3.14, 43.03], [-12.73, 6.39, 41.31], [-10.49, 2.29, 41.23], [-1.21, 3.99, 41.23], [-3.03, 4.76, 39.55], [-11.09, 5.63, 39.48], [-0.6, 0.65, 39.49], [-12.1, 3.14, 39.4], [-1.36, 4.07, 37.73], [-10.34, 2.22, 37.73], [-12.73, 6.39, 37.67], [-3.03, 4.77, 35.85], [-0.64, 0.59, 35.79], [-11.05, 5.69, 35.79], [-2.41, 1.52, 34.11], [-10.3, 2.27, 34.03], [-1.4, 4.0, 34.03], [-12.73, 6.39, 33.96], [-10.9, 5.61, 32.28], [-0.79, 0.67, 32.28], [-3.03, 4.77, 32.21], [-2.41, 1.52, 30.46], [-1.41, 3.9, 30.35], [-10.28, 2.38, 30.35], [-12.11, 3.13, 28.56], [-0.74, 0.76, 28.58], [-10.99, 5.53, 28.64], [-8.66, 1.52, 28.51], [-10.31, 2.54, 26.83], [-1.38, 3.76, 26.84], [-9.28, 4.77, 27.1], [-6.48, 6.39, 46.44], [-4.2, 2.11, 46.7], [-7.5, 4.16, 46.7], [-5.85, 3.14, 45.02], [-6.92, 0.65, 44.87], [-4.78, 5.62, 44.87], [-2.41, 1.51, 44.96], [-7.46, 4.01, 43.17], [-4.23, 2.27, 43.17], [-6.47, 6.39, 43.03], [-5.85, 3.14, 41.31], [-4.86, 5.54, 41.23], [-6.84, 0.73, 41.23], [-8.66, 1.51, 39.55], [-4.21, 2.38, 39.48], [-7.48, 3.9, 39.49], [-6.47, 6.39, 39.4], [-6.99, 0.82, 37.73], [-4.71, 5.47, 37.73], [-5.85, 3.14, 37.67], [-8.66, 1.52, 35.85], [-7.52, 3.84, 35.79], [-4.17, 2.44, 35.79], [-9.29, 4.77, 34.11], [-4.67, 5.53, 34.03], [-7.03, 0.75, 34.03], [-5.85, 3.14, 33.96], [-4.02, 2.36, 32.28], [-7.67, 3.92, 32.28], [-8.66, 1.51, 32.21], [-9.29, 4.77, 30.49], [-7.04, 0.66, 30.35], [-4.65, 5.63, 30.35], [-6.47, 6.39, 28.58], [-7.59, 4.0, 28.65], [-4.09, 2.27, 28.59], [-3.03, 4.77, 28.51], [-4.7, 5.76, 26.85], [-7.01, 0.5, 26.84], [-2.42, 1.51, 26.98]], "relaxed_positions_A": [[-9.99, 1.44, 7.06], [-8.74, 0.72, 7.06], [-8.77, 0.71, 10.38], [-10.02, 1.44, 10.38], [-10.01, 1.44, 13.75], [-8.76, 0.72, 13.75], [-8.76, 0.72, 16.99], [-10.01, 1.44, 16.99], [-10.02, 1.45, 20.31], [-8.77, 0.73, 20.31], [-8.76, 0.73, 23.61], [-10.01, 1.44, 23.58], [-11.24, 3.61, 7.06], [-9.99, 2.89, 7.06], [-10.02, 2.88, 10.38], [-11.27, 3.6, 10.38], [-11.26, 3.61, 13.75], [-10.01, 2.89, 13.75], [-10.01, 2.89, 16.99], [-11.26, 3.61, 16.99], [-11.27, 3.62, 20.31], [-10.02, 2.9, 20.31], [-10.02, 2.89, 23.62], [-11.26, 3.61, 23.59], [-12.49, 5.78, 7.06], [-11.24, 5.06, 7.06], [-11.27, 5.05, 10.38], [-12.52, 5.77, 10.38], [-12.51, 5.78, 13.75], [-11.26, 5.06, 13.75], [-11.26, 5.06, 16.99], [-12.51, 5.78, 16.99], [-12.52, 5.79, 20.31], [-11.27, 5.06, 20.31], [-11.27, 5.06, 23.62], [-12.51, 5.78, 23.62], [-7.49, 1.44, 7.06], [-6.24, 0.72, 7.06], [-6.27, 0.71, 10.38], [-7.52, 1.44, 10.38], [-7.51, 1.44, 13.75], [-6.26, 0.72, 13.75], [-6.26, 0.72, 16.99], [-7.51, 1.44, 16.99], [-7.52, 1.45, 20.31], [-6.26, 0.73, 20.31], [-6.26, 0.73, 23.63], [-7.51, 1.45, 23.58], [-8.74, 3.61, 7.06], [-7.49, 2.89, 7.06], [-7.52, 2.88, 10.38], [-8.77, 3.6, 10.38], [-8.76, 3.61, 13.75], [-7.51, 2.89, 13.75], [-7.51, 2.89, 16.99], [-8.76, 3.61, 16.99], [-8.77, 3.62, 20.31], [-7.51, 2.9, 20.31], [-7.5, 2.89, 23.63], [-8.76, 3.62, 23.66], [-9.99, 5.78, 7.06], [-8.74, 5.06, 7.06], [-8.77, 5.05, 10.38], [-10.02, 5.77, 10.38], [-10.01, 5.78, 13.75], [-8.76, 5.06, 13.75], [-8.76, 5.06, 16.99], [-10.01, 5.78, 16.99], [-10.02, 5.79, 20.31], [-8.77, 5.06, 20.31], [-8.76, 5.06, 23.62], [-10.01, 5.78, 23.67], [-4.99, 1.44, 7.06], [-3.74, 0.72, 7.06], [-3.76, 0.71, 10.38], [-5.01, 1.44, 10.38], [-5.0, 1.44, 13.75], [-3.75, 0.72, 13.75], [-3.75, 0.72, 16.99], [-5.0, 1.44, 16.99], [-5.01, 1.45, 20.32], [-3.76, 0.73, 20.33], [-3.76, 0.72, 23.71], [-5.0, 1.45, 23.68], [-6.24, 3.61, 7.06], [-4.99, 2.89, 7.06], [-5.01, 2.88, 10.38], [-6.27, 3.6, 10.38], [-6.26, 3.61, 13.75], [-5.0, 2.89, 13.75], [-5.0, 2.89, 16.99], [-6.26, 3.61, 16.99], [-6.26, 3.62, 20.32], [-5.01, 2.9, 20.32], [-5.01, 2.89, 23.68], [-6.26, 3.62, 23.63], [-7.49, 5.78, 7.06], [-6.24, 5.06, 7.06], [-6.27, 5.05, 10.38], [-7.52, 5.77, 10.38], [-7.51, 5.78, 13.75], [-6.26, 5.06, 13.75], [-6.26, 5.06, 16.99], [-7.51, 5.78, 16.99], [-7.51, 5.79, 20.31], [-6.26, 5.06, 20.32], [-6.25, 5.06, 23.6], [-7.51, 5.78, 23.59], [-2.49, 1.44, 7.06], [-1.23, 0.72, 7.06], [-1.26, 0.71, 10.38], [-2.51, 1.44, 10.38], [-2.5, 1.44, 13.75], [-1.25, 0.72, 13.75], [-1.25, 0.72, 16.99], [-2.5, 1.44, 16.99], [-2.51, 1.45, 20.32], [-1.26, 0.73, 20.33], [-1.24, 0.72, 23.73], [-2.5, 1.45, 23.87], [-3.74, 3.61, 7.06], [-2.49, 2.89, 7.06], [-2.51, 2.88, 10.38], [-3.76, 3.6, 10.38], [-3.75, 3.61, 13.75], [-2.5, 2.89, 13.75], [-2.5, 2.89, 16.99], [-3.75, 3.61, 16.99], [-3.76, 3.62, 20.32], [-2.51, 2.9, 20.33], [-2.5, 2.9, 23.71], [-3.76, 3.62, 23.68], [-4.99, 5.78, 7.06], [-3.74, 5.06, 7.06], [-3.76, 5.05, 10.38], [-5.01, 5.77, 10.38], [-5.0, 5.78, 13.75], [-3.75, 5.06, 13.75], [-3.75, 5.06, 16.99], [-5.0, 5.78, 16.99], [-5.01, 5.79, 20.33], [-3.76, 5.06, 20.33], [-3.76, 5.06, 23.66], [-5.0, 5.79, 23.58], [-12.49, 1.44, 7.06], [-11.24, 0.72, 7.06], [-11.27, 0.71, 10.38], [-12.52, 1.44, 10.38], [-12.51, 1.44, 13.75], [-11.26, 0.72, 13.75], [-11.26, 0.72, 16.99], [-12.51, 1.44, 16.99], [-12.52, 1.45, 20.32], [-11.27, 0.73, 20.31], [-11.26, 0.72, 23.63], [-12.51, 1.45, 23.67], [-1.23, 3.61, 7.06], [-12.49, 2.89, 7.06], [-12.52, 2.88, 10.38], [-1.26, 3.6, 10.38], [-1.25, 3.61, 13.75], [-12.51, 2.89, 13.75], [-12.51, 2.89, 16.99], [-1.25, 3.61, 16.99], [-1.26, 3.62, 20.32], [-12.52, 2.9, 20.31], [-12.52, 2.89, 23.61], [-1.26, 3.61, 23.57], [-2.49, 5.78, 7.06], [-1.23, 5.06, 7.06], [-1.26, 5.05, 10.38], [-2.51, 5.77, 10.38], [-2.5, 5.78, 13.75], [-1.25, 5.06, 13.75], [-1.25, 5.06, 16.99], [-2.5, 5.78, 16.99], [-2.51, 5.79, 20.32], [-1.26, 5.06, 20.32], [-1.25, 5.06, 23.62], [-2.5, 5.78, 23.67], [-12.12, 3.14, 46.38], [-11.09, 5.36, 46.64], [-0.63, 0.91, 46.63], [-12.74, 6.39, 44.96], [-1.3, 3.9, 44.81], [-10.42, 2.37, 44.81], [-9.3, 4.76, 44.9], [-0.59, 0.75, 43.11], [-11.12, 5.52, 43.11], [-12.11, 3.14, 42.97], [-12.74, 6.38, 41.24], [-10.5, 2.29, 41.16], [-1.22, 3.98, 41.17], [-3.04, 4.76, 39.49], [-11.1, 5.63, 39.42], [-0.61, 0.65, 39.42], [-12.11, 3.14, 39.34], [-1.37, 4.06, 37.66], [-10.35, 2.21, 37.66], [-12.74, 6.39, 37.6], [-3.04, 4.76, 35.78], [-0.65, 0.59, 35.72], [-11.06, 5.69, 35.72], [-2.41, 1.51, 34.04], [-10.31, 2.27, 33.97], [-1.4, 4.0, 33.96], [-12.74, 6.39, 33.9], [-10.91, 5.61, 32.22], [-0.8, 0.67, 32.22], [-3.04, 4.76, 32.14], [-2.41, 1.51, 30.41], [-1.42, 3.89, 30.3], [-10.29, 2.38, 30.3], [-12.12, 3.13, 28.52], [-0.74, 0.75, 28.53], [-10.98, 5.52, 28.56], [-8.67, 1.51, 28.46], [-10.33, 2.52, 26.8], [-1.38, 3.77, 26.8], [-9.3, 4.76, 26.96], [-6.49, 6.39, 46.38], [-4.21, 2.11, 46.64], [-7.51, 4.16, 46.63], [-5.86, 3.14, 44.96], [-6.93, 0.65, 44.81], [-4.79, 5.62, 44.81], [-2.42, 1.51, 44.9], [-7.47, 4.01, 43.11], [-4.24, 2.27, 43.11], [-6.48, 6.39, 42.97], [-5.86, 3.13, 41.24], [-4.87, 5.54, 41.16], [-6.85, 0.73, 41.17], [-8.67, 1.51, 39.49], [-4.22, 2.37, 39.42], [-7.49, 3.9, 39.42], [-6.48, 6.39, 39.34], [-7.0, 0.81, 37.66], [-4.72, 5.46, 37.66], [-5.86, 3.14, 37.6], [-8.67, 1.51, 35.78], [-7.53, 3.84, 35.72], [-4.18, 2.44, 35.72], [-9.3, 4.76, 34.04], [-4.68, 5.52, 33.97], [-7.03, 0.75, 33.96], [-5.86, 3.14, 33.9], [-4.03, 2.36, 32.22], [-7.68, 3.92, 32.22], [-8.67, 1.51, 32.14], [-9.3, 4.76, 30.42], [-7.05, 0.65, 30.3], [-4.66, 5.63, 30.3], [-6.48, 6.39, 28.53], [-7.62, 4.0, 28.56], [-4.09, 2.27, 28.53], [-3.04, 4.76, 28.45], [-4.71, 5.75, 26.8], [-7.01, 0.51, 26.8], [-2.42, 1.51, 26.9]], "largest_force_eV_per_A": 0.06}, "run_times": ["structure search with the learned potential PET-MAD and D3 (260 atoms): 723 s on 16 vCPUs (Intel Xeon).", "r²SCAN+rVV10 potentials and edges of a bulk crystal in our DFT code, 2 runs (4 to 20 atoms): 3 to 6 s each on 16 vCPUs (AMD EPYC).", "HSE06 band edges of a bulk crystal in our DFT code (4 atoms): 4 s on 16 vCPUs (AMD EPYC).", "HSE06 band edges of a bulk crystal in our DFT code (20 atoms): 10 s on 60 vCPUs (AMD EPYC).", "r²SCAN+rVV10 relaxation of a slab in our DFT code, 3 runs (80 to 260 atoms): 79 to 619 s each on 16 vCPUs (Intel Xeon).", "r²SCAN+rVV10 single point of a slab in our DFT code, 3 runs (80 to 260 atoms): 34 to 227 s each on 16 vCPUs (Intel Xeon)."]}